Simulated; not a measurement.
{"formula": "Gd2I5", "space_group": "P2_1/m", "property": "orbital make-up of the electronic states", "method": {"name": "r²SCAN+rVV10, with Löwdin's projections of the states", "program": "our DFT code", "known_error": "In our tests on 61 crystals, our DFT code and VASP agreed within 0.05 eV on a centre and 1 point on a share nine times in ten, but another choice of orbitals often changes a share by 10 to 60% of itself, and typically moves a centre by 0.1 eV, or by 0.3 for an early metal's d and 0.7 for a metal's p."}, "notes": ["Our DFT code projects the states on free atoms' orbitals, made orthogonal by Löwdin's method, and our own script averages over energy, so counts and shares are approximate.", "A shell's centre is the mean energy of the middle 80% of its filled states, over all its element's atoms, and its marks are the means around their 10% and 90% points. Its count includes its share of the bonds, so a formally empty shell has one too.", "r²SCAN puts Gd's filled 4f states about 3 eV too high, and its empty ones too low.", "Energies are from the valence-band top, and states are counted down to −12 eV, or −17 for Gd 5d and I 5p. A shell may have gaps between its marks, so its centre is a mean and needn't be a level. Weight in a distant band can pull a mark far out, and the centre too.", "The shares of the highest filled and the lowest empty state are means over any states that are degenerate with them. Those within 0.3 eV can differ, since a flatter band nearby can outweigh that state.", "The rest of the states lies in shells that aren't named, such as most elements' outer s, or in no orbital, as between the atoms. Most metals' empty p shells aren't projected on, so their neighbours' counts and shares take in part of that weight.", "The d shell of Gd is wide enough to take in part of the neighbours' states, so its weight in the filled states can be too high.", "These states are calculated without spin–orbit coupling, which would split Gd 4f and I 5p, and could mix or swap the make-up of the band edges.", "The remaining notes are on the crystal's structure and ground state.", "The ground state's two gaps alone don't show whether spin–orbit coupling has inverted the bands.", "With spin–orbit coupling a gap in r²SCAN+rVV10 is usually too narrow, unless the bands are inverted, so it needn't be nearer the real one than the gap without.", "r²SCAN+rVV10 can choose the wrong magnetic order, or give one to a crystal that really has none."], "caution": "The crystal's structure or ground state is in some doubt; see the notes after the results.", "structure": {"cell": {"a": 8.728, "b": 4.204, "c": 14.302, "beta": 91.33}, "sites": [["Gd", "2e", 0.102, 0.25, 0.153], ["Gd", "2e", 0.5891, 0.25, 0.6599], ["I", "2e", 0.1407, 0.25, 0.9254], ["I", "2e", 0.3101, 0.25, 0.4887], ["I", "2e", 0.646, 0.25, 0.2799], ["I", "2e", 0.64, 0.25, 0.8815], ["I", "2e", 0.9485, 0.25, 0.6862]], "relaxed_in": "r²SCAN+rVV10", "starting_structure": "a guess, made by putting other elements into another crystal's structure, and relaxing or resizing it with learned potentials"}, "values": {"filled_shells": {"Gd 5d": {"electrons_per_atom": 2.0, "centre_eV": null, "lower_mark_eV": null, "upper_mark_eV": -0.2}, "Gd 4f": {"electrons_per_atom": 7.0, "centre_eV": -6.53, "lower_mark_eV": -6.7, "upper_mark_eV": -6.3}, "I 5p": {"electrons_per_atom": 5.2, "centre_eV": -3.76, "lower_mark_eV": -5.2, "upper_mark_eV": -2.5}}, "shares_within_0.3_eV_of_the_valence_band_top_percent": {"Gd 5d": 79, "I 5p": 13, "the rest": 8}, "shares_within_0.3_eV_of_the_conduction_band_bottom_percent": {"Gd 4f": 96, "Gd 5d": 2, "I 5p": 1, "the rest": 1}, "shares_of_the_highest_filled_state_percent": {"Gd 5d": 78, "I 5p": 16, "the rest": 6}, "shares_of_the_lowest_empty_state_percent": {"Gd 4f": 98, "the rest": 2}, "other_spins_edge_below_the_valence_band_top_eV": 1.85, "other_spins_edge_above_the_conduction_band_bottom_eV": 0.07, "top_and_bottom_have_opposite_spins": true}, "ground_state": {"method": "r²SCAN+rVV10", "program": "our DFT code", "energy_above_hull_meV_per_atom": 9, "magnetic_order": "ferromagnetic", "kind_of_order_is_decided_in_this_method": false}, "notes_on_the_results": {"notes": ["Part of Gd 5d lies far down, among the s bands, which pull its lower mark down to −10.9 eV, and can pull its centre too, which comes out at −3.79 eV, so neither is given as a value.", "The remaining notes are on the crystal's structure and ground state.", "The crystal's relaxation moved far from the starting structure.", "The magnetic order is undecided, since the lowest states are too close to rank with confidence.", "In r²SCAN+rVV10, a gap as narrow as this crystal's is often half the real one, or less."]}, "run_times": {"this_property": ["Our DFT code, r²SCAN+rVV10 single point with density of states (14 atoms, 84 k-points, 364-point k-mesh for the density of states, spin-polarised): 5.3 min on 16 vCPUs (Intel Xeon)."]}}